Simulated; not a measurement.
{"material": "P-4m2 InGaSb₂(001) [zincblende (100)] on C2/c Lu₂SiO₅(10-1)", "family": "junctions of semiconductors and insulators", "design": {"substrate": "Lu2SiO5", "film": "InGaSb2", "fit": 1}, "method": "One abrupt interface between two stoichiometric slabs in vacuum, at 0 K, with the film strained to the substrate. Indices are on the axes of each space group's standard setting. Each crystal was relaxed beforehand in r²SCAN+rVV10 in VASP. The learned potential PET-MAD ranked its faces and endings, and with D3 chose the arrangement, and but for magnetic metals and some other magnets set the film's thinning and inner displacements and each slab's far face, which DFT holds as they are. r²SCAN+rVV10 in our DFT code (PAW, 480 eV, dipole correction) relaxed up to 6 Å on each side of the interface, and the same atoms of each slab alone, for up to three pairs of endings. The values are those of the pair with the highest work of separation less the cost of its two cuts, which is the potential's less what the bare slabs gain in DFT. Band edges are those of the unstrained bulk crystals in HSE06, plus any spin–orbit shift from r²SCAN in VASP, lined up by the atoms' potentials in each slab's middle, and followed to the interface along any field there.", "check_against_measurements": {"summary": "The valence offsets were compared with published measurements on 103 pairs, whatever face was measured, and the conduction offsets on 40, many of them derived from measured gaps. They were 0.91 and 0.93 eV off (root mean square). Half of the valence offsets were within 0.38 eV, but 19 missed by over 1 eV, and the worst by 3.9 eV. Sorted afterwards, those with a face that is said to be made neutral by a partly filled plane, or with a warning of a field, did no better than predicting no change, and those with a gap of over 6 eV were about 1.2 eV off. The work and the dipole are unchecked. About a fifth of the library was added after this comparison: most of its magnets, ordered alloys and semimetals, every crystal of over 24 atoms, and those with Pr, Nd or a noble gas.", "properties": {"valence offset": {"bar": "missed, with a mean error in a change of 0.92 eV, against a bar of 0.35 and 1.76 for predicting no change", "least_change_taken_as_resolved": "0.95 eV"}, "conduction offset": {"bar": "missed, with a mean error in a change of 0.70 eV, against a bar of 0.35 and 1.42 for predicting no change", "least_change_taken_as_resolved": "0.95 eV"}}}, "warnings": ["Under this face, InGaSb₂'s ordered cell has planes with unlike shares of In and Ga, where a random alloy's are alike. So its bare levels and the values belong to this ordering and ending, and needn't be the alloy's.", "The 4f electrons of Lu are held in the core, as for a trivalent atom, by pslibrary's PAW files with an added f projector that was set by agreement with VASP.", "Only those faces of Lu₂SiO₅ that have small cells were tried, so it may have one of lower energy.", "InGaSb₂ is a small ordered cell, which stands for a crystal whose mixed atoms are usually disordered. Its gap and band edges may differ from a random one's by a few tenths of an eV.", "Nothing tests how far the two crystals would react in time, or whether this interface could be grown. Other faces, endings or oxygen contents can give very different values."], "caution": "Some of these results are doubtful; see the notes after them.", "substrate": {"formula": "Lu2SiO5", "space_group": "C2/c", "lattice_lengths_A": [14.141, 6.564, 10.09], "face": "(10-1)", "cells_in_the_ending": 1, "outer_planes_before_relaxing": "O₄, Lu₂ at 0.4 Å, Si₂O₂ at 1.0 Å, Lu₂O₂ at 1.7 Å", "on_the_relaxed_bare_face": "each element's outermost atom lies at a depth of 0.0 Å for O, 0.7 Å for Lu and 0.9 Å for Si", "hse06_gap_eV": 6.52, "r2scan_rvv10_gap_without_spin_orbit_coupling_eV": 5.37, "spin_orbit_coupling_included": true, "bare_ionisation_energy_eV": 8.35, "bare_electron_affinity_eV": 1.83}, "film": {"formula": "InGaSb2", "space_group": "P-4m2", "lattice_lengths_A": [4.445, 4.445, 6.388], "face": "(001)", "cells_in_the_ending": 2, "outer_planes_before_relaxing": "In, Sb₂ at 1.7 Å", "on_the_relaxed_bare_face": "each element's outermost atom lies at a depth of 0.0 Å for In, 0.3 Å for Sb and 1.8 Å for Ga", "note": "The lattice lengths are the unstrained crystal's, and the bare levels the strained film's.", "hse06_gap_eV": 0.11, "r2scan_rvv10_gap_without_spin_orbit_coupling_eV": 0.06, "spin_orbit_coupling_included": true, "bare_ionisation_energy_eV": 4.16, "bare_electron_affinity_eV": 4.05}, "fit": "4 cells of InGaSb₂(001) on 1 of Lu₂SiO₅(10-1), with [1-10] along [010], in 80.4 Å² and 192 atoms; the film is strained by +4.4% and −2.5% in the plane and −0.8% along its normal", "values": {"valence_offset_eV": 4.34, "conduction_offset_eV": -2.07, "work_of_separation_J_per_m2": 0.64, "shortest_distance_across_A": 2.26, "interface_dipole_eV": 0.15, "alignment": "straddling (type I), with the lower conduction edge in InGaSb₂ and the higher valence edge in InGaSb₂"}, "standard_errors": {"work_of_separation_J_per_m2": 0.02, "valence_offset_eV": 0.01, "conduction_offset_eV": 0.01, "interface_dipole_eV": 0.13, "shortest_distance_across_A": 0.16}, "definitions": {"valence_offset_eV": "The film's valence edge less the substrate's.", "conduction_offset_eV": "The film's conduction edge less the substrate's.", "work_of_separation_J_per_m2": "The energy to part the interface into two relaxed slabs, with the film still strained.", "shortest_distance_across_A": "The shortest distance between an atom of the substrate and one of the film.", "interface_dipole_eV": "How far joining raises the film's levels against the substrate's, from where a common vacuum level puts them.", "standard_errors": "Rough allowances for tied endings, a field in a slab, charge in r²SCAN's bands or a semimetal's gap on the k-mesh. They aren't statistical, and leave out the method's own error."}, "search": ["the learned potential PET-MAD, with D3's dispersion, relaxed 32 placings of 2 pairs of endings, and has a work of separation of 0.65 J/m² for this one", "Lu₂SiO₅ ends, before relaxing and in one cell of its face, in O₄, Lu₂ at 0.4 Å, Si₂O₂ at 1.0 Å, Lu₂O₂ at 1.7 Å", "InGaSb₂(001) is made neutral by a partly filled outer plane, and ends, before relaxing and in 2 cells of its face, in In, Sb₂ at 1.7 Å", "InGaSb₂'s indices are on its ordered cell's axes, and its (001) is the (100) face of its parent zincblende"], "other_endings": ["in the same DFT with InGaSb₂ ending in Ga, Sb₂ at 1.5 Å, which ranks 0.00 J/m² behind: valence offset +4.36 eV, conduction offset −2.04 eV, dipole +0.42 eV and work of separation 0.60 J/m², with a bare ionisation energy of 4.40 eV for InGaSb₂ and Ga–O nearest across (its joined cell's furthest atom, of Ga, moved 1.11 Å; less sure, for a rearranged bare slab)", "another pair of endings ties with the first, in this ranking or in the potential's alone, so its values could have come first"], "bonding": "shortest distance across 2.26 Å (In–O, the film's atom first); contacts within 1.17 times their covalent radii and 0.7 Å of both atoms' shortest: In–O 3.7 per nm² at 2.26–2.37 Å, Sb–Lu 3.7 per nm² at 3.00–3.52 Å", "structure": {"cell_A": [[6.564, 0.0, 0.0], [0.0, 12.253, 0.0], [0.0, 0.0, 57.6]], "symbols": "O O O O Lu Lu O O Si Si Lu Lu O O O O O O O O Lu Lu Si Si O O Lu Lu O O O O O O O O Lu Lu O O Si Si Lu Lu O O O O O O O O Lu Lu Si Si O O Lu Lu O O O O O O O O Lu Lu O O Si Si Lu Lu O O O O O O O O Lu Lu Si Si O O Lu Lu O O O O O O O O Lu Lu O O Si Si Lu Lu O O O O O O O O Lu Lu Si Si O O Lu Lu O O O O In Sb Sb Ga Ga Sb Sb In In Sb Sb Ga Ga Sb Sb In In Sb Sb Ga Ga Sb Sb In In Sb Sb Ga Ga Sb Sb In In Sb Sb Ga Ga Sb Sb In In Sb Sb Ga Ga Sb Sb In In Sb Sb Ga Ga Sb Sb In In Sb Sb Ga Ga Sb Sb In", "substrate_atoms": 128, "positions_from_the_learned_potential_A": [[1.58, 6.61, 7.21], [1.71, 0.48, 7.21], [0.46, 9.15, 7.05], [2.83, 3.03, 7.06], [1.61, 4.59, 7.78], [1.67, 10.71, 7.78], [3.7, 10.24, 8.01], [6.14, 4.11, 8.01], [0.77, 7.82, 7.9], [2.51, 1.69, 7.9], [5.84, 2.13, 8.76], [4.0, 8.26, 8.76], [1.8, 8.42, 9.07], [1.48, 2.29, 9.08], [3.86, 1.16, 8.71], [5.99, 7.29, 8.7], [6.16, 12.23, 9.43], [3.68, 6.1, 9.44], [1.34, 5.07, 9.95], [1.95, 11.19, 9.95], [4.14, 11.43, 9.76], [5.71, 5.31, 9.76], [2.68, 5.7, 10.65], [0.6, 11.82, 10.64], [5.82, 3.16, 10.58], [4.02, 9.29, 10.58], [1.67, 9.03, 11.15], [1.62, 2.9, 11.15], [3.26, 4.39, 11.41], [0.02, 10.52, 11.4], [2.35, 6.93, 11.61], [0.93, 0.8, 11.61], [4.24, 11.74, 12.05], [5.61, 5.61, 12.04], [3.31, 1.99, 12.32], [6.53, 8.12, 12.33], [4.88, 9.61, 12.53], [4.96, 3.48, 12.53], [0.64, 3.15, 13.02], [2.64, 9.28, 13.02], [3.89, 0.68, 13.08], [5.96, 6.81, 13.08], [2.46, 7.18, 13.78], [0.82, 1.05, 13.78], [5.2, 1.28, 13.86], [4.65, 7.41, 13.86], [0.47, 6.33, 14.2], [2.81, 0.2, 14.2], [2.81, 5.1, 14.42], [0.47, 11.23, 14.42], [4.65, 10.15, 14.75], [5.2, 4.02, 14.75], [0.82, 4.25, 14.84], [2.46, 10.38, 14.84], [5.96, 10.75, 15.54], [3.89, 4.62, 15.54], [2.64, 8.28, 15.59], [0.64, 2.15, 15.59], [4.96, 1.82, 16.09], [4.88, 7.95, 16.09], [6.53, 9.43, 16.29], [3.32, 3.3, 16.29], [5.58, 11.97, 16.53], [4.26, 5.84, 16.53], [0.98, 4.53, 17.02], [2.3, 10.66, 17.02], [0.04, 7.07, 17.26], [3.24, 0.94, 17.26], [1.6, 2.42, 17.47], [1.68, 8.55, 17.47], [3.93, 8.22, 17.96], [5.92, 2.09, 17.96], [0.61, 5.74, 18.01], [2.67, 11.87, 18.01], [5.75, 12.24, 18.72], [4.1, 6.12, 18.72], [1.92, 6.35, 18.8], [1.36, 0.22, 18.8], [3.75, 11.4, 19.13], [6.09, 5.27, 19.13], [6.09, 10.16, 19.36], [3.75, 4.04, 19.36], [1.36, 2.96, 19.69], [1.92, 9.09, 19.69], [4.1, 9.32, 19.77], [5.75, 3.19, 19.77], [2.67, 3.56, 20.47], [0.61, 9.69, 20.47], [5.92, 1.09, 20.53], [3.93, 7.22, 20.53], [1.69, 6.91, 21.01], [1.59, 0.79, 21.03], [3.27, 2.24, 21.2], [0.01, 8.36, 21.19], [2.31, 4.78, 21.46], [0.97, 10.9, 21.47], [4.22, 9.6, 21.99], [5.69, 3.43, 21.98], [3.19, 12.11, 22.36], [0.08, 5.98, 22.29], [4.88, 7.48, 22.41], [4.97, 1.34, 22.44], [0.69, 1.11, 22.99], [2.56, 7.24, 22.97], [3.91, 10.79, 23.01], [5.95, 4.67, 22.95], [2.33, 5.12, 23.66], [0.99, 11.24, 23.66], [5.28, 11.49, 23.6], [4.57, 5.34, 23.51], [0.27, 4.3, 24.29], [2.96, 10.33, 24.27], [2.81, 3.09, 24.18], [0.46, 9.22, 24.16], [4.64, 7.92, 24.6], [5.2, 1.85, 24.68], [0.91, 2.1, 24.88], [2.34, 8.14, 24.86], [5.95, 8.68, 25.28], [3.86, 2.56, 25.33], [2.86, 6.09, 25.53], [0.58, 0.02, 25.64], [5.04, 11.93, 25.77], [5.1, 5.84, 25.61], [0.23, 7.34, 25.76], [2.98, 1.25, 25.82], [5.37, 9.9, 26.14], [4.31, 3.82, 26.25], [5.98, 1.93, 50.55], [4.05, 9.93, 50.43], [1.36, 0.09, 50.43], [2.7, 8.07, 48.91], [5.98, 11.13, 48.88], [4.36, 0.44, 47.38], [1.06, 9.59, 47.38], [5.99, 1.95, 45.7], [2.71, 11.14, 45.7], [4.35, 9.61, 44.01], [1.07, 0.42, 44.01], [2.71, 8.08, 42.53], [5.99, 11.14, 42.53], [4.35, 0.42, 41.06], [1.07, 9.61, 41.06], [5.99, 1.95, 39.36], [2.71, 11.14, 39.36], [4.35, 9.61, 37.67], [1.07, 0.42, 37.67], [2.71, 8.08, 36.2], [5.99, 11.14, 36.2], [4.35, 0.42, 34.72], [1.07, 9.61, 34.72], [5.99, 1.95, 33.03], [2.71, 11.14, 33.03], [4.35, 9.63, 31.4], [1.06, 0.41, 31.36], [2.67, 8.22, 29.88], [5.98, 11.1, 29.89], [4.51, 0.65, 28.55], [0.85, 9.42, 28.3], [2.01, 11.85, 27.38], [5.98, 8.06, 50.55], [4.05, 3.8, 50.43], [1.36, 6.22, 50.43], [2.7, 1.95, 48.91], [5.98, 5.01, 48.88], [4.36, 6.57, 47.38], [1.06, 3.46, 47.38], [5.99, 8.08, 45.7], [2.71, 5.01, 45.7], [4.35, 3.48, 44.01], [1.07, 6.55, 44.01], [2.71, 1.95, 42.53], [5.99, 5.01, 42.53], [4.35, 6.55, 41.06], [1.07, 3.48, 41.06], [5.99, 8.08, 39.36], [2.71, 5.01, 39.36], [4.35, 3.48, 37.67], [1.07, 6.55, 37.67], [2.71, 1.95, 36.2], [5.99, 5.01, 36.2], [4.35, 6.55, 34.72], [1.07, 3.48, 34.72], [5.99, 8.08, 33.03], [2.71, 5.01, 33.03], [4.33, 3.51, 31.34], [1.09, 6.53, 31.32], [2.61, 2.04, 29.87], [5.97, 5.02, 29.82], [4.61, 6.9, 28.48], [0.77, 3.2, 28.18], [2.74, 5.05, 27.51]], "relaxed_positions_A": [[1.58, 6.61, 7.21], [1.71, 0.48, 7.21], [0.46, 9.15, 7.05], [2.83, 3.03, 7.06], [1.61, 4.59, 7.78], [1.67, 10.71, 7.78], [3.7, 10.24, 8.01], [6.14, 4.11, 8.01], [0.77, 7.82, 7.9], [2.51, 1.69, 7.9], [5.84, 2.13, 8.76], [4.0, 8.26, 8.76], [1.8, 8.42, 9.07], [1.48, 2.29, 9.08], [3.86, 1.16, 8.71], [5.99, 7.29, 8.7], [6.16, 12.23, 9.43], [3.68, 6.1, 9.44], [1.34, 5.07, 9.95], [1.95, 11.19, 9.95], [4.14, 11.43, 9.76], [5.71, 5.31, 9.76], [2.68, 5.7, 10.65], [0.6, 11.82, 10.64], [5.82, 3.16, 10.58], [4.02, 9.29, 10.58], [1.67, 9.03, 11.15], [1.62, 2.9, 11.15], [3.26, 4.39, 11.41], [0.02, 10.52, 11.4], [2.35, 6.93, 11.61], [0.93, 0.8, 11.61], [4.24, 11.74, 12.05], [5.61, 5.61, 12.04], [3.31, 1.99, 12.32], [6.53, 8.12, 12.33], [4.88, 9.61, 12.53], [4.96, 3.48, 12.53], [0.64, 3.15, 13.02], [2.64, 9.28, 13.02], [3.89, 0.68, 13.08], [5.96, 6.81, 13.08], [2.46, 7.18, 13.78], [0.82, 1.05, 13.78], [5.2, 1.28, 13.86], [4.65, 7.41, 13.86], [0.47, 6.33, 14.2], [2.81, 0.2, 14.2], [2.81, 5.1, 14.42], [0.47, 11.23, 14.42], [4.65, 10.15, 14.75], [5.2, 4.02, 14.75], [0.82, 4.25, 14.84], [2.46, 10.38, 14.84], [5.96, 10.75, 15.54], [3.89, 4.62, 15.54], [2.64, 8.28, 15.59], [0.64, 2.15, 15.59], [4.96, 1.82, 16.09], [4.88, 7.95, 16.09], [6.53, 9.43, 16.29], [3.32, 3.3, 16.29], [5.58, 11.97, 16.53], [4.26, 5.84, 16.53], [0.98, 4.53, 17.02], [2.3, 10.66, 17.02], [0.04, 7.07, 17.26], [3.24, 0.94, 17.26], [1.6, 2.42, 17.47], [1.68, 8.55, 17.47], [3.93, 8.22, 17.96], [5.92, 2.09, 17.96], [0.61, 5.74, 18.01], [2.67, 11.87, 18.01], [5.75, 12.24, 18.72], [4.1, 6.12, 18.72], [1.92, 6.35, 18.8], [1.36, 0.22, 18.8], [3.75, 11.4, 19.13], [6.09, 5.27, 19.13], [6.09, 10.16, 19.36], [3.75, 4.04, 19.36], [1.36, 2.96, 19.69], [1.92, 9.09, 19.69], [4.1, 9.32, 19.77], [5.75, 3.19, 19.77], [2.67, 3.56, 20.47], [0.61, 9.69, 20.47], [5.92, 1.09, 20.53], [3.93, 7.22, 20.53], [1.69, 6.91, 21.0], [1.59, 0.79, 21.02], [3.27, 2.23, 21.2], [0.02, 8.36, 21.19], [2.31, 4.79, 21.45], [0.98, 10.92, 21.46], [4.23, 9.6, 21.95], [5.66, 3.44, 21.94], [3.22, 12.13, 22.28], [0.05, 6.0, 22.2], [4.88, 7.49, 22.38], [4.98, 1.35, 22.41], [0.69, 1.1, 22.94], [2.55, 7.23, 22.93], [3.9, 10.81, 22.96], [5.96, 4.68, 22.9], [2.37, 5.13, 23.63], [0.96, 11.25, 23.63], [5.26, 11.52, 23.55], [4.59, 5.36, 23.49], [0.34, 4.28, 24.19], [2.91, 10.33, 24.17], [2.84, 3.1, 24.11], [0.44, 9.24, 24.12], [4.61, 7.96, 24.54], [5.24, 1.89, 24.62], [0.96, 2.09, 24.78], [2.31, 8.15, 24.78], [5.92, 8.71, 25.23], [3.89, 2.59, 25.26], [2.84, 6.13, 25.47], [0.59, 0.05, 25.55], [5.07, 11.98, 25.72], [5.06, 5.9, 25.58], [0.18, 7.34, 25.69], [3.02, 1.27, 25.75], [5.34, 9.95, 26.06], [4.31, 3.86, 26.17], [6.01, 1.95, 50.54], [4.08, 9.94, 50.41], [1.4, 0.1, 50.41], [2.74, 8.08, 48.9], [6.02, 11.15, 48.87], [4.39, 0.45, 47.37], [1.1, 9.6, 47.37], [6.02, 1.96, 45.69], [2.74, 11.15, 45.69], [4.38, 9.62, 43.99], [1.1, 0.43, 43.99], [2.74, 8.09, 42.52], [6.02, 11.15, 42.52], [4.38, 0.43, 41.04], [1.1, 9.62, 41.04], [6.02, 1.96, 39.35], [2.74, 11.15, 39.35], [4.38, 9.62, 37.66], [1.1, 0.43, 37.66], [2.74, 8.09, 36.18], [6.02, 11.15, 36.18], [4.38, 0.43, 34.71], [1.1, 9.62, 34.71], [6.02, 1.96, 33.01], [2.74, 11.15, 33.01], [4.39, 9.63, 31.38], [1.09, 0.41, 31.33], [2.71, 8.24, 29.87], [5.99, 11.1, 29.86], [4.56, 0.66, 28.52], [0.95, 9.46, 28.26], [2.07, 11.91, 27.36], [6.01, 8.07, 50.54], [4.08, 3.81, 50.41], [1.4, 6.23, 50.41], [2.74, 1.96, 48.9], [6.02, 5.02, 48.87], [4.39, 6.58, 47.37], [1.1, 3.47, 47.37], [6.02, 8.09, 45.69], [2.74, 5.02, 45.69], [4.38, 3.49, 43.99], [1.1, 6.56, 43.99], [2.74, 1.96, 42.52], [6.02, 5.02, 42.52], [4.38, 6.56, 41.04], [1.1, 3.49, 41.04], [6.02, 8.09, 39.35], [2.74, 5.02, 39.35], [4.38, 3.49, 37.66], [1.1, 6.56, 37.66], [2.74, 1.96, 36.18], [6.02, 5.02, 36.18], [4.38, 6.56, 34.71], [1.1, 3.49, 34.71], [6.02, 8.09, 33.01], [2.74, 5.02, 33.01], [4.36, 3.5, 31.32], [1.11, 6.54, 31.28], [2.65, 2.04, 29.85], [6.0, 5.0, 29.8], [4.58, 6.85, 28.47], [0.8, 3.18, 28.13], [2.72, 5.04, 27.45]], "largest_force_eV_per_A": 0.027}, "notes_on_the_results": {"known_limit": "Where our DFT code holds a lanthanide's 4f shell in the core, it uses pslibrary's PAW files with an added f projector. That projector was set by agreement with VASP, so a repeat in VASP isn't wholly independent. ", "warnings": ["InGaSb₂'s bare levels, and so the dipole, are those of its partly filled plane, and may be far from a real surface's. So may the line-up, where the crystals hardly bond.", "r²SCAN inverts InGaSb₂'s bands, at least with spin–orbit coupling, so its shifts are those of its p and s levels at Γ, which were told apart once beforehand. Its edges are less sure for that.", "The joined cell has rearranged, moving an atom of In in InGaSb₂ by 1.2 Å, and another search could end elsewhere.", "Alone, the slab of InGaSb₂ has rearranged, moving an atom of In by 1.3 Å, much as in the joined cell. Its bare levels are that slab's, and the work is measured against it."]}, "run_times": ["structure search with the learned potential PET-MAD and D3 (192 atoms): 922 s on 16 vCPUs (AMD EPYC).", "r²SCAN+rVV10 potentials and edges of a bulk crystal in our DFT code (32 atoms): 26 s on 16 vCPUs (AMD EPYC).", "HSE06 band edges of a bulk crystal in our DFT code (32 atoms): 62 s on 60 vCPUs (AMD EPYC).", "r²SCAN+rVV10 potentials and edges of a bulk crystal in our DFT code (4 atoms): 4 s on 16 vCPUs (AMD EPYC).", "HSE06 band edges of a bulk crystal in our DFT code (4 atoms): 6 s on 16 vCPUs (AMD EPYC).", "r²SCAN+rVV10 relaxation of a slab in our DFT code, 5 runs (128 to 192 atoms): 714 to 8,541 s each on 16 vCPUs (AMD EPYC, Intel Xeon).", "r²SCAN+rVV10 single point of a slab in our DFT code, 3 runs (128 to 192 atoms): 289 to 3,508 s each on 16 vCPUs (AMD EPYC, Intel Xeon).", "r²SCAN+rVV10 relaxation of a slab in our DFT code, 2 runs (64 atoms): 84 to 98 s each on 16 vCPUs (AMD EPYC).", "r²SCAN+rVV10 single point of a slab in our DFT code, 2 runs (64 atoms): 52 to 56 s each on 16 vCPUs (AMD EPYC)."]}